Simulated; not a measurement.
{"series": "Selective deposition: HfCl₄ [hafnium tetrachloride] on a layer of OctSH [1-octanethiol] on each surface", "what_changes": "the surface", "about": "These values are gathered from the members' own records, and the series may have further members that aren't given here. A pair of members is compared in the methods that have both. The methods disagree on it if two put it in opposite orders, each by more than any stated margin, and it's otherwise too close to tell if one is within that margin. Signs are counted likewise. A percentage is null where the mean size is within the margin. Agreement between methods doesn't show that they're right.", "quantities": [{"quantity": "the whole precursor's adsorption energy on the full layer, in eV", "methods_and_checks": ["Plane-wave PAW DFT on slabs in the DFT code. Learned potentials proposed the structures, r²SCAN+rVV10 converged them, and any other method is a single point on those. Energies have no zero-point terms. Each member has the fastest of its searched reactions, by transition-state theory at 250 °C and 10 Pa, so the sort can change along the series. A product can fall back until its by-product leaves, or until a further step uses it up, which is assumed to take a second. An H atom that splits off an arriving molecule on a metal is assumed not to return. The layer is one packing in a small periodic cell, on an ideal slab, and a missing molecule repeats in every cell. A real layer has a range of gaps, and boundaries and dirt, and can spread aside to make room. A co-reactant can also change it, as by hydrolysing a silane's remaining ligands. So these numbers don't say whether a real film grows. No barrier in a layer has been checked against a measurement. Forty cases on layers were searched again, from another seed and with twice the effort. In r²SCAN+rVV10, 76 bound states moved by 0.06 eV on average (5% of the binding), and three were lower by 0.2 to 0.9 eV. 126 reactions' tops moved by 0.15 eV (13% of their mean distance from the gas's level): 12 were lower by 0.2 to 1.3 eV, and 14 higher by 0.2 to 1.0. So the fastest rate at 250 °C moved over a hundredfold on 17 of 75 faces. Both searches share their potentials and their rules for sites, and can miss the same path. These are calculated steps on ideal slabs, and no forecast of whether or where a film grows, even where the methods agree. A rule that we built on such steps called 22 of 50 published cases of selective deposition rightly (44%), where always saying “no selectivity” gets 25."], "members": [{"member": "amorphous HfO₂ with 6.7 OH per nm²", "r²SCAN+rVV10": -0.38, "rev-vdW-DF2": -0.33, "HSE06-D3(BJ)": -0.44, "ωB97M-V": -0.44}, {"member": "bare Cu(111)", "r²SCAN+rVV10": -0.29, "rev-vdW-DF2": -0.29, "optB88-vdW": -0.45}, {"member": "bare Ru(0001)", "r²SCAN+rVV10": -0.29, "rev-vdW-DF2": -0.26, "optB88-vdW": -0.41}, {"member": "bare W(110)", "r²SCAN+rVV10": -0.29, "rev-vdW-DF2": -0.26, "optB88-vdW": -0.41}]}, {"quantity": "the energy of the fastest reaction's top on the full layer, from the reactants, in eV"}, {"quantity": "the whole precursor's adsorption energy on the layer with one molecule missing, in eV", "methods_and_checks": ["Plane-wave PAW DFT on slabs in the DFT code. Learned potentials proposed the structures, r²SCAN+rVV10 converged them, and any other method is a single point on those. Energies have no zero-point terms. Each member has the fastest of its searched reactions, by transition-state theory at 250 °C and 10 Pa, so the sort can change along the series. A product can fall back until its by-product leaves, or until a further step uses it up, which is assumed to take a second. An H atom that splits off an arriving molecule on a metal is assumed not to return. The layer is one packing in a small periodic cell, on an ideal slab, and a missing molecule repeats in every cell. A real layer has a range of gaps, and boundaries and dirt, and can spread aside to make room. A co-reactant can also change it, as by hydrolysing a silane's remaining ligands. So these numbers don't say whether a real film grows. No barrier in a layer has been checked against a measurement. Forty cases on layers were searched again, from another seed and with twice the effort. In r²SCAN+rVV10, 76 bound states moved by 0.06 eV on average (5% of the binding), and three were lower by 0.2 to 0.9 eV. 126 reactions' tops moved by 0.15 eV (13% of their mean distance from the gas's level): 12 were lower by 0.2 to 1.3 eV, and 14 higher by 0.2 to 1.0. So the fastest rate at 250 °C moved over a hundredfold on 17 of 75 faces. Both searches share their potentials and their rules for sites, and can miss the same path. These are calculated steps on ideal slabs, and no forecast of whether or where a film grows, even where the methods agree. A rule that we built on such steps called 22 of 50 published cases of selective deposition rightly (44%), where always saying “no selectivity” gets 25."], "members": [{"member": "amorphous HfO₂ with 6.7 OH per nm²", "note": "It binds more strongly beyond a barrier to its entry.", "r²SCAN+rVV10": -0.41, "rev-vdW-DF2": -0.36, "optB88-vdW": -0.55, "HSE06-D3(BJ)": -0.47, "ωB97M-V": -0.46}, {"member": "bare Cu(111)", "r²SCAN+rVV10": -0.47, "optB88-vdW": -0.77}, {"member": "bare Ru(0001)", "note": "It binds more strongly beyond a barrier to its entry.", "r²SCAN+rVV10": -0.35, "rev-vdW-DF2": -0.31, "optB88-vdW": -0.48}, {"member": "bare W(110)", "r²SCAN+rVV10": -0.34, "rev-vdW-DF2": -0.22, "optB88-vdW": -0.42}]}, {"quantity": "the energy of the fastest reaction's top on the layer with one molecule missing, from the reactants, in eV"}]}